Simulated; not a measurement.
{"series": "Adsorption of CH4 on monoclinic ZrO₂(-111)", "what_changes": "how the surface is ended", "about": "These values are gathered from the members' own records, and the series may have further members that aren't given here. A pair of members is compared in the methods that have both. The methods disagree on it if two put it in opposite orders, each by more than any stated margin, and it's otherwise too close to tell if one is within that margin. Signs are counted likewise. A percentage is null where the mean size is within the margin. Agreement between methods doesn't show that they're right.", "quantities": [{"quantity": "adsorption energy, in eV", "methods_and_checks": ["Plane-wave PAW DFT, with one adsorbate in a periodic slab's cell. A learned potential proposed the poses, r²SCAN+rVV10 relaxed the best, and the other functionals took its lowest structure, which they relaxed again on metals and left as it was elsewhere, so another form may be lower in them. Each value is for the lowest structure found in which the adsorbate stays whole, counted from the clean slab and the free adsorbate, and is negative for binding. A member that reacted in every start, or in effect in its lowest structure, is missing. Reactions weren't searched for and no barrier was calculated, so a member with no remark on a lower product may be only metastable too. Members can also differ in their cell, as each one's coverage shows, and unlike surfaces in their slab's thickness and in how fully they're ended."], "members": [{"member": "bare monoclinic ZrO₂(-111)", "note": "0.8 per nm²; H partly bonded to the surface's Zr at 2.64 Å", "r²SCAN+rVV10": -0.29, "rev-vdW-DF2": -0.22, "RPBE-D3": -0.22, "HSE06-D3": -0.31, "ωB97M-V": -0.3}, {"member": "fluorinated monoclinic ZrO₂(-111), with 18.0 F per nm²", "note": "0.8 per nm²; no bond to the surface; counted from a metastable form of the clean slab; its class is unchecked against measurements", "r²SCAN+rVV10": -0.19, "rev-vdW-DF2": -0.14, "RPBE-D3": -0.17, "HSE06-D3": -0.2, "ωB97M-V": -0.2}, {"member": "hydroxylated monoclinic ZrO₂(-111), with 4.5 bridging OH per nm²", "note": "0.8 per nm²; C partly bonded to the surface's Zr at 3.19 Å; its class is unchecked against measurements", "r²SCAN+rVV10": -0.28, "rev-vdW-DF2": -0.21, "RPBE-D3": -0.24, "HSE06-D3": -0.31, "ωB97M-V": -0.3}, {"member": "hydroxylated monoclinic ZrO₂(-111), with 2.3 terminal OH, 2.3 bridging OH and 2.3 H₂O per nm²", "note": "0.8 per nm²; no bond to the surface; its class is unchecked against measurements", "r²SCAN+rVV10": -0.25, "rev-vdW-DF2": -0.18, "RPBE-D3": -0.22, "HSE06-D3": -0.26, "ωB97M-V": -0.25}], "agreement": {"margin": 0.05, "all methods": {"on_each_member's_sign": {"agree": 4, "disagree": 0}, "on_each_pair's_order": {"agree": 1, "disagree": 0, "too_close_to_tell": 5}}, "rev-vdW-DF2 against r²SCAN+rVV10": {"on_each_member's_sign": {"agree": 4, "disagree": 0}, "on_each_pair's_order": {"agree": 2, "disagree": 0, "too_close_to_tell": 4}, "mean_difference": 0.065, "mean_absolute_difference_as_percent_of_the_mean_size": 25.7, "mean_absolute_difference_in_changes_between_members_as_percent_of_their_mean_size": 18.2}, "RPBE-D3 against r²SCAN+rVV10": {"on_each_member's_sign": {"agree": 4, "disagree": 0}, "on_each_pair's_order": {"agree": 1, "disagree": 0, "too_close_to_tell": 5}, "mean_difference": 0.04, "mean_absolute_difference_as_percent_of_the_mean_size": 15.8, "mean_absolute_difference_in_changes_between_members_as_percent_of_their_mean_size": 48.5}, "HSE06-D3 against r²SCAN+rVV10": {"on_each_member's_sign": {"agree": 4, "disagree": 0}, "on_each_pair's_order": {"agree": 3, "disagree": 0, "too_close_to_tell": 3}, "mean_difference": -0.0175, "mean_absolute_difference_as_percent_of_the_mean_size": 6.9, "mean_absolute_difference_in_changes_between_members_as_percent_of_their_mean_size": 21.2}, "ωB97M-V against r²SCAN+rVV10": {"on_each_member's_sign": {"agree": 4, "disagree": 0}, "on_each_pair's_order": {"agree": 2, "disagree": 0, "too_close_to_tell": 4}, "mean_difference": -0.01, "mean_absolute_difference_as_percent_of_the_mean_size": 4.0, "mean_absolute_difference_in_changes_between_members_as_percent_of_their_mean_size": 18.2}}}]}